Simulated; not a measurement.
{"film": "amorphous In–Ga–Zn oxide (In:Ga:Zn = 2:3:1)", "defect": "an added N₂ molecule", "series": "N₂ molecules in amorphous In–Ga–Zn oxide (In:Ga:Zn = 2:3:1), from site to site", "method": "Plane-wave PAW DFT in our DFT code, at the one k-point (¼, ¼, ¼) and at the film's own fixed lattice. r²SCAN found the structures, with the middle of a smooth cutoff at 330 eV in the searches and then at 540 eV. HSE06, DD-PBE0 and HISS are single points at those structures, at 510 eV. DD-PBE0 has 1/ε∞ = 0.282 of exact exchange, by the film's calculated ε∞, and HISS is a double range-separated hybrid. An even number of electrons was relaxed without spin, and then tested for a lower magnetic state in r²SCAN, but not in the hybrids. \"HSE06, relaxed\" is no single point, but has each structure converged again in HSE06. At each charge DFT relaxed starting structures about the site. Where a first round of those gave a form of the wanted sort, with an even number of electrons, a learned potential proposed more. The lowest form of that sort was taken, which needn't be the lowest in the cell. Where hops were searched, it then settled, step by step, into any lower minimum that it reaches with its charge kept, either over less than 0.2 eV or, if that minimum is no hop away, by a way no higher than its lowest hop. The film wasn't annealed about it. Only whole, neutral N₂ was searched. The first starts lay within about 3.5 Å of the chosen O, and were followed wherever they relaxed to. No dispersion correction was added, which would lower a molecule's energy in the film. Its turning and rattling are treated as harmonic vibrations, which is crude in a wide void. A formation energy counts from the free molecule at rest. The edges are from a 2×2×2 mesh through Γ. Electrons that spread over more than a quarter of the atoms are the band's, and give no value. Atoms' charges and spins, lengths and harmonic wavenumbers are r²SCAN's, the last with all but the defect's own atoms held. A free energy adds the ideal gases, those atoms' modes and an O₂'s spin states, less the chosen O's three modes for each O of the film that those atoms include or replace, and no other change in the film's vibrations or edges. To see whether the glass itself had relaxed, each of r²SCAN's forms was undone and relaxed, which can miss a gain. A form one hop away wasn't, and may include one. It's the end of a hop that was recorded, and others may end lower. In, Ga and Zn count as bonded to O, F or N within 2.65, 2.35 and 2.5 Å, and to Cl within 0.35 more. Two anions are bonded within 2.1 Å, or 2.3 with Cl. A metal's count of O leaves out an added O₂. Its bond to O is broken or made if it passes that length by 0.15 Å on both sides. Coordinates are in Å from the middle of the defect's anions, or from the O that has most of a lone hole, as are a form's distances to the chosen site and to other forms. The film's change leaves out any atom that is added or taken out, with its bonds.", "film's_making": "The film is modelled by 8 cubic, periodic and stoichiometric cells of 174 atoms, with no surface and no hydrogen of their own. A learned potential cooled each from a melt, at 10 K/ps from 1,900 to 700 K, at no pressure. r²SCAN relaxed the cells to zero pressure, though a cube keeps a shear stress of about 1 GPa, and aged them: it put a vacancy (neutral, and +2) or a proton at each O, or a hydride beside each metal atom, relaxed, undid that and relaxed again, and kept any form that was over 0.04 eV lower with no O–O or metal–metal bond. A wider search can still find lower ones. A sputtered or ALD film isn't made so, and its structure may differ.", "known_errors": "At 30 sites of ten such defects in three compositions, r²SCAN's search was repeated with up to twice the starts and other random shakes. Of their 55 forms, 51 kept their energy within 0.05 eV. The other four differed by 0.3 to 0.5 eV (20 to 35% of r²SCAN's mean gap), two each way, so a search can miss a lower form. In cells four times as large, relaxed again in r²SCAN at the lower cutoff and with no new search, 55 formation energies moved by 0.13 eV, and 39 levels by 0.12 (root mean squares; both about 9% of that gap). Those of charged added O, of two holes and of two trapped electrons moved by up to 0.5. At the same structures, 16 r²SCAN levels differed in VASP by 0.04 eV, and 47 formation energies by 0.08 (root mean squares; 3 and 6% of that gap).", "lab_check": "No energy or level of this defect in an amorphous film was compared with a measurement, so those and their trends with composition are unchecked.", "cell": {"atoms": "In24 Ga36 Zn12 O102", "side_Å": 12.98, "film's_density_g/cm³": 5.81}, "site": "cell 7, site 109, an O that was chosen beside its cell's widest void", "cell's_gap_eV": {"r²SCAN": 1.61, "HSE06": 2.69, "DD-PBE0": 3.7, "HISS": 3.66, "HSE06, relaxed": 2.75}, "charges": [{"charge": "0", "starting_structures": "27", "it_is": "an N₂ molecule", "bonds": ["N–N at 1.099 Å"], "its_anions": [{"atom": "N", "its_metals_(and_how_many_O_each_has)": "Zn at 2.23 Å (5 O)", "Bader_charge_e": -0.07}, {"atom": "N", "its_metals_(and_how_many_O_each_has)": "none", "Bader_charge_e": -0.05}], "from_the_chosen_site_Å": 2.4, "film's_change": {"furthest_move": "O by 0.83 Å", "move_over_0.5_Å": "1 O", "bonds_made": "1 In–O"}, "atoms_within_3.5_Å_xyz": "N -0.48 -0.20 -0.19; N 0.48 0.20 0.19; Ga -0.64 2.45 -0.26; Zn -0.60 -2.34 -0.80; O -2.08 1.55 0.49; O 0.80 2.13 -1.34; O 1.43 -2.22 -0.36; O -0.59 -2.34 1.39; Ga 1.35 -1.93 1.58; O 0.79 -0.56 2.76; O -0.89 -1.60 -2.60; Zn 2.68 1.72 -0.63; In -1.26 -0.99 2.90; Ga 2.56 -1.46 -1.66; O 0.04 3.20 1.33; O 2.78 1.68 1.25", "its_own_atoms'_wavenumbers_cm⁻¹": [2321, 330, 289, 210, 142, 126], "formation_energy_eV": {"r²SCAN": 1.92, "HSE06": 2.31, "DD-PBE0": 2.25, "HISS": 2.15}, "to_add_for_a_free_energy_eV": {"against": "1 bar of N₂", "100 °C": 0.61}}], "notes": ["At charge 0, relaxing in HSE06 led to another structure, with a move of 0.5 Å, so that has no value.", "HSE06's relaxation of the perfect film moved an atom by 0.5 Å, so its formation energies may include a change of the film's own."], "note_on_the_runs": "A run of rough relaxations has up to four, with the time of all and the steps of the longest.", "run_times": ["rough r²SCAN relaxations of a search, in our DFT code, 8 runs (174 to 176 atoms): 274 to 2,119 s each on 4 vCPUs (AMD EPYC, Intel Xeon).", "relaxations with a learned potential, and not DFT (176 atoms): 9 s on one shared H100.", "r²SCAN relaxation and single point, in our DFT code (176 atoms): 396 s on 8 vCPUs (AMD EPYC).", "single points in HSE06, DD-PBE0, HISS, with the search for lower states, in our DFT code (176 atoms): 42 s on one H100.", "HSE06 relaxation and single point, in our DFT code (176 atoms): 25 s on one H100.", "r²SCAN force constants by finite differences, in our DFT code, 2 runs (174 to 176 atoms): 338 to 575 s each on 8 vCPUs (AMD EPYC).", "the molecule N₂ in each method, with its modes, in our DFT code (2 atoms): 356 s on 8 vCPUs (Intel Xeon).", "rough r²SCAN relaxations of a search, in our DFT code (174 atoms): 10 s on one H200.", "r²SCAN relaxation and single point, in our DFT code (174 atoms): 14 s on one H200.", "single points in HSE06, DD-PBE0, HISS, with the search for lower states, in our DFT code (174 atoms): 54 s on one H200.", "HSE06 relaxation and single point, in our DFT code (174 atoms): 26 s on one H200.", "single points in r²SCAN, HSE06, DD-PBE0, HISS, with the search for lower states, in our DFT code (174 atoms): 125 s on one H200.", "single points in HSE06, with the search for lower states, in our DFT code (174 atoms): 35 s on one H200."]}